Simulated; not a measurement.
{"reaction": "TiI4 + HCl → TiClI3 + HI", "what": "Protolysis in the gas: the Cl of HCl takes the place of I on Ti, and that leaves with its H.", "about": "One reaction of two uncharged molecules in the gas. The first is a precursor for atomic layer or chemical vapour deposition, a fragment of one or the product of its earlier exchanges, and the other a co-reactant, etchant, by-product or radical that it may meet. Such reactions run where doses overlap, and are only analogues of those on a surface. The reaction was listed by rule, so the same pair may react faster in another way, and its molecules may never have been made. Each is taken as a monomer, though some, such as BH3 and many of Al's, dimerise. Formulas show which atoms are joined, and no multiple bonds.", "method": {"program": "PySCF 2.15.1, in Gaussian basis sets with density fitting. Elements beyond Kr have scalar-relativistic core potentials, and lighter ones no relativity.", "search": "The learned potential OrbMol-v2 searched each molecule's shapes, conformers and spins. It sought the path from random guesses with the bonds half made, and by drawing the free molecules together, and followed each saddle down on both sides. Isomers of one complex are taken to interconvert freely.", "structures": "The lowest few forms of each molecule and the lowest path's saddles were relaxed in ωB97X-D3(BJ), in def2-TZVP with def2-SVP on C and H. So were that path's intermediates, and the reactants' complex and the deepest one where the potential binds them by over 34 kJ/mol, in one whole spin. That functional also gave the harmonic vibrations (by finite differences), the dipoles, the Mayer bond orders and the Hirshfeld charges, whose free atoms are spherical, spin-restricted Hartree–Fock ones.", "energies": "Single points on those structures in def2-TZVPD, with no counterpoise correction. ωB97M-V is the main method, and each molecule has the spin that is lowest in it. Open shells are unrestricted, and so is a singlet saddle, pair's complex or molecule with a partly filled d shell, where ωB97X-D3(BJ) finds that lower. Those states were tested for stability only in that functional, from which the others start. The d⁰ molecules of Cr, Ru and Os were tested too, unless a doubt says otherwise, but are taken as open shells only where all four functionals prefer that by 8 kJ/mol or more, since exact exchange favours it. Other singlet molecules are restricted and untested. r²SCAN has no exact exchange, and usually puts barriers too low. Spin–orbit coupling is left out, but for the levels of free O, OH and halogen atoms, which are from separate first-order PBE0 runs in our DFT code.", "CCSD(T)": "On restricted Hartree–Fock orbitals with a frozen core, in def2-TZVPP, plus MP2's change on going to def2-QZVPP. It isn't extrapolated to a complete basis. Transition metals' outer s and p shells, and the d shells of Ga to Br and In to I, are correlated in these valence bases with no counterpoise correction, which overbinds their saddles and complexes (by up to 26 kJ/mol, or 39%, in a few tests in MP2).", "thermal_terms": "Ideal gases at 1 bar, of rigid rotors with unscaled harmonic vibrations, each in one conformer. The entropy of modes under about 100 cm⁻¹ is damped by Grimme's formula. All the methods share these terms.", "rates": "Transition-state theory from the free reactants over each saddle, with Eckart's tunnelling. That is in series with their meeting, as hard spheres 5 Å across, and with the products' parting, by detailed balance with such a meeting (or for a single product, with its falling apart at kT/h). They're forward rates, in the limit of high pressure, with any complex in a steady state. An error of 10 kJ/mol changes one eightfold at 300 °C. The shared entropies' error can be tenfold too, and isn't in the spread."}, "known_errors": ["Against measurements on small molecules, ωB97M-V missed three of our five marks. Its reaction enthalpies are off by 7 kJ/mol on average (8%) in 27 cases with no transition metal, which passed, and by 20 (24%) in 14 with one, which missed. Its 16 rates of abstraction are off threefold on average, which passed. Its 12 other rates are off twentyfold, and their changes between like cases by 106%, which missed. The worst are its only two of transition metals: Ti(NMe2)4 with NH3 is ten million times too slow, for no known reason, and Fe(CO)4 with H2, which changes spin, 20,000 times too fast. Its 20 activation energies are off by 7 kJ/mol (42%), which missed. In that order CCSD(T), which lacks that Ti case, is off by 6%, 16%, elevenfold, eightfold and 21%. Four more cases have no calculated rate. Nearly all the rates are of silanes and germanes, and none is of Mo, W, Ru, Rh or Ir, nor of an exchange between centres, a silylation, an addition to an oxo or a transfer of O.", "In 47 random cases with a rate, most of them small, a separate search from other random starts gave one over ten times higher in 1 (2%), by 300,000 times, and over ten times lower in 2.", "DFT refines only the potential's lowest saddle for a stage, unless that fails. "], "molecules": {"TiI4": {"spin": "singlet", "reacting_bonds": ["Ti–I 2.49 Å, order 1.33"], "dipole_D": 0.0, "symmetry_number": 12}, "HCl": {"spin": "singlet", "reacting_bonds": ["H–Cl 1.28 Å, order 0.99"], "dipole_D": 1.26, "symmetry_number": 1}, "TiClI3": {"spin": "singlet", "reacting_bonds": ["Ti–Cl 2.15 Å, order 1.23"], "dipole_D": 0.54, "symmetry_number": 3}, "HI": {"spin": "singlet", "reacting_bonds": ["H–I 1.61 Å, order 0.99"], "dipole_D": 0.51, "symmetry_number": 1}}, "reaction_enthalpy_at_298_K_kJ_mol": {"ωB97M-V": -14.0, "PBE0-D3(BJ)": -6.7, "r²SCAN-D4": -11.4, "CCSD(T)": -1.6, "range": "12.4 kJ/mol, 147% of their mean size", "signs": "too near zero to tell"}, "of_which_zero_point_kJ_mol": -2.0, "reaction_entropy_at_298_K_J_mol_K": 18.6, "ωB97M-V_reaction_free_energy_at_1_bar_kJ_mol": {"100 °C": -21.2, "200 °C": -23.5, "300 °C": -25.8, "400 °C": -28.2}, "paths": [{"whole_spin": "singlet", "tries": 192, "path": "The lowest found. A lower one may exist.", "stages": [{"saddle_between": "the reactants' complex and the products' complex, by descents in DFT", "imaginary_mode_cm-1": "627i", "enthalpy_over_the_free_reactants_at_298_K_kJ_mol": {"ωB97M-V": 59.5, "PBE0-D3(BJ)": 41.3, "r²SCAN-D4": 41.9, "CCSD(T)": 60.9, "range": "19.6 kJ/mol, 39% of their mean size", "signs": "agree"}, "of_which_zero_point_kJ_mol": -5.5, "entropy_at_298_K_J_mol_K": -117.8, "parting": ["Ti–I 2.84 Å, order 0.65", "H–Cl 1.63 Å, order 0.35"], "forming": ["Ti–Cl 2.40 Å, order 0.76", "H–I 1.80 Å, order 0.57"], "charge_on_the_first_reactants_atoms_e": 0.01, "structure_Å": "Ti 0.00 0.00 0.00; I -0.98 1.28 1.89; I -1.93 -0.84 -1.39; I 0.57 -2.20 1.09; I 0.16 2.20 -1.80; Cl 2.36 0.42 -0.17; H 1.70 1.60 -1.09"}]}], "rates": {"°C": [100, 200, 300, 400], "log10_rate_constant_cm3_per_molecule_and_s": {"ωB97M-V": [-20.8, -18.9, -17.6, -16.7], "PBE0-D3(BJ)": [-18.2, -16.9, -15.9, -15.2], "r²SCAN-D4": [-18.3, -16.9, -16.0, -15.3], "CCSD(T)": [-21.0, -19.0, -17.7, -16.8], "range": [2.8, 2.1, 1.8, 1.6]}, "ωB97M-V_log10_chance_per_collision": [-11.4, -9.5, -8.3, -7.4], "ωB97M-V_limited_at_300_°C_by": "a saddle", "ωB97M-V_tunnelling_factor_at_the_highest_saddle": [1.3, 1.2, 1.1, 1.1]}, "doubts": ["Some of these results are doubtful; see the notes after them."], "notes_on_the_results": {"doubts": ["TiI4 didn't converge in PW6B95-D3(BJ).", "TiClI3 didn't converge in PW6B95-D3(BJ)."]}, "run_times": ["search over shapes, conformers and spins, with the learned potential OrbMol-v2, 4 runs (2 to 5 atoms): 7 to 19 s each on 4 vCPUs (AMD EPYC, Intel Xeon).", "ωB97X-D3(BJ) relaxations and vibrations, and single points in four functionals, in PySCF, 2 runs (5 atoms): 1,438 to 1,523 s each on 8 vCPUs (AMD EPYC, Intel Xeon).", "ωB97X-D3(BJ) relaxations and vibrations, and single points in four functionals, in PySCF, 2 runs (2 atoms): 8 to 11 s each on 4 vCPUs (AMD EPYC).", "search for a reaction's path, with the learned potential OrbMol-v2, 2 runs (7 atoms): 133 to 192 s each on 16 vCPUs (AMD EPYC).", "ωB97X-D3(BJ) saddle search and vibrations, and single points in four functionals, in PySCF (7 atoms): 2,223 s on 8 vCPUs (AMD EPYC).", "CCSD(T) in a triple-zeta basis, and MP2 in that and a quadruple-zeta one, in PySCF (7 atoms): 3,572 s on 32 vCPUs (AMD EPYC).", "CCSD(T) in a triple-zeta basis, and MP2 in that and a quadruple-zeta one, in PySCF, 2 runs (5 atoms): 1,306 to 2,501 s each on 16 vCPUs (AMD EPYC).", "CCSD(T) in a triple-zeta basis, and MP2 in that and a quadruple-zeta one, in PySCF, 2 runs (2 atoms): 4 to 5 s each on 4 vCPUs (AMD EPYC)."]}